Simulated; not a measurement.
{"formula": "K2YNb6Cl18", "space_group": "R-3", "property": "band gap", "method": {"name": "HSE06, without phonons or spin–orbit coupling", "program": "dft", "known_error": "We have no test on such magnets, and in our tests on 44 magnetic insulators of 3d metals HSE06 missed the measured gap by 0.7 eV on average."}, "notes": ["An atomic sphere holds only a third to three quarters of a 4d or 5d ion's spin.", "Coordinates of k are in the reciprocal axes of the conventional cell.", "The remaining notes are on the crystal's structure and ground state.", "r²SCAN can choose the wrong magnetic order, or give one to a crystal that really has none."], "values": {"band_gap_eV": 0.9, "gap_type": "direct", "valence_top_at": "Γ", "conduction_bottom_at": "Γ", "least_direct_gap_eV": 0.9, "sizes_of_the_largest_moments_within_atomic_spheres_μB": {"Nb": 0.11}}, "structure": {"cell": {"a": 9.366, "c": 25.575}, "sites": [["K", "6c", 0, 0, 0.2794], ["Y", "3a", 0, 0, 0], ["Nb", "18f", 0.0413, 0.1992, 0.5444], ["Cl", "18f", 0.0324, 0.2475, 0.9405], ["Cl", "18f", 0.0477, 0.2302, 0.3898], ["Cl", "18f", 0.0525, 0.2444, 0.1676]], "relaxed_in": "r²SCAN", "starting_structure": "a guess, made by putting other elements into another crystal's structure, and relaxing or resizing it with learned potentials"}, "ground_state": {"method": "r²SCAN", "program": "dft", "energy_above_hull_meV_per_atom": 10, "band_gap_eV": 0.36, "magnetic_order": "ferromagnetic", "kind_of_order_is_decided_in_this_method": false}, "notes_on_the_results": {"notes": ["Both edges belong to the majority spin.", "The valence bands are as high at the zone-boundary point k = (0, 0.5, 1), to within 0.01 eV.", "The conduction bands are as low at the zone-boundary point k = (0, 0, 1.5), to within 0.01 eV."]}, "run_times": {"this_property": ["HSE06 single point with band energies (27 atoms, 16 k-points, bands at 3 k-points, spin-polarised): 2.2 min on 16 vCPUs (Intel Xeon).", "PBEsol+U single point (27 atoms, 9 k-points, spin-polarised): 47 s on 4 vCPUs (Intel Xeon).", "HSE06 single point (27 atoms, 16 k-points, spin-polarised): 2.2 min on 16 vCPUs (Intel Xeon).", "Together these used 74 vCPU-minutes."]}}